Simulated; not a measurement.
{"formula": "Mg31ZnO32", "space_group": "Pm-3m", "property": "elastic stiffness", "method": {"name": "r²SCAN, from the stresses under strains of about 1% with the atoms relaxed, at 0 K", "program": "dft", "known_error": "In our tests of r²SCAN on semiconductors and insulators without moments, the bulk modulus was typically 6% from the measured one (167 crystals), and the shear modulus 4%, mostly too high (57)."}, "notes": ["The constants are the independent ones, in Voigt's notation.", "The first three moduli are a polycrystal's, as Hill's means of Reuss's and Voigt's bounds, and they give the sound speeds and the Debye temperature. The hydrostatic bulk modulus is a single crystal's, in the limit of zero pressure. The minimum conductivity is Cahill's estimate of what vibrations alone would carry in the same solid fully disordered, at high temperature, and isn't the crystal's.", "An elastically stable crystal can still have unstable vibrations.", "The remaining notes are on the crystal's structure and ground state.", "The gap in r²SCAN is typically 20 to 30% too narrow, by our tests."], "structure": {"cell": {"a": 8.413}, "sites": [["Mg", "1a", 0, 0, 0], ["Mg", "3c", 0, 0.5, 0.5], ["Mg", "3d", 0.5, 0, 0], ["Mg", "12i", 0, 0.2501, 0.2501], ["Mg", "12j", 0.5, 0.2501, 0.2501], ["Zn", "1b", 0.5, 0.5, 0.5], ["O", "6e", 0.2499, 0, 0], ["O", "6f", 0.2472, 0.5, 0.5], ["O", "8g", 0.2502, 0.2502, 0.2502], ["O", "12h", 0.2498, 0.5, 0]], "relaxed_in": "r²SCAN", "starting_structure": "a guess, made by putting other elements into another crystal's structure, and relaxing or resizing it with learned potentials"}, "values": {"bulk_modulus_GPa": 168, "shear_modulus_GPa": 133, "young_modulus_GPa": 315, "poisson_ratio": 0.19, "elastically_stable": true, "elastic_constants_GPa": {"C11": 308, "C12": 97.3, "C44": 154}, "density_g_per_cm3": 3.71, "hydrostatic_bulk_modulus_GPa": 168, "bulk_modulus_bounds_GPa": [168, 168], "shear_modulus_bounds_GPa": [130, 135], "universal_anisotropy_index": 0.17, "bulk_over_shear_modulus": 1.26, "young_moduli_along_x_y_z_GPa": [262, 262, 262], "linear_compressibilities_along_x_y_z_per_TPa": [1.99, 1.99, 1.99], "longitudinal_sound_speed_km_per_s": 9.63, "transverse_sound_speed_km_per_s": 5.98, "mean_sound_speed_km_per_s": 6.59, "debye_temperature_K": 933, "minimum_lattice_thermal_conductivity_W_per_m_K": 2.7}, "ground_state": {"method": "r²SCAN", "program": "dft", "energy_above_hull_meV_per_atom": 3, "magnetic_order": "none"}, "run_times": {"this_property": ["r²SCAN relaxation in a fixed cell for the elastic constants, 2 runs (64 atoms, 32 k-points, 3 steps): 36 to 38 s each on 16 vCPUs (AMD EPYC)."]}}